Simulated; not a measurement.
{"formula": "Rb3MoN3", "space_group": "Cmcm", "property": "Bader charges", "method": {"name": "r²SCAN, with Bader's analysis of the density", "program": "our DFT code", "known_error": "In our tests on over 100 crystals, our DFT code's and VASP's mean charges of an element differed by 0.01 e in the median, and by about 0.3 e at most, in perchlorates, where our DFT code's match a calculation with all the electrons."}, "notes": ["Sites are numbered by element in the order of the structure's list, and are given only where an element's atoms differ by 0.05 e or more.", "A Bader charge is not an oxidation state: in a salt it's usually smaller, and in an alloy it also counts how the atoms share the space.", "Our own script averages the atoms' charges, and gives any maximum of the density on a bond between two like atoms of a non-metal or metalloid to those atoms.", "The remaining notes are on the crystal's structure and ground state.", "The gap in r²SCAN is typically 20 to 30% too narrow, by our tests."], "values": {"mean_charges_e": {"Rb": 0.78, "Mo": 2.11, "N": -1.49}, "charges_of_unlike_sites_e": {"N1": -1.54, "N2": -1.46}, "mean_basin_volumes_Å3": {"Rb": 26.6, "Mo": 12.5, "N": 20.0}}, "structure": {"cell": {"a": 12.588, "b": 7.37, "c": 6.566}, "sites": [["Rb", "4c", 0, 0.3629, 0.25], ["Rb", "8e", 0.2361, 0, 0], ["Mo", "4c", 0, 0.8557, 0.25], ["N", "4a", 0, 0, 0], ["N", "8g", 0.1175, 0.7145, 0.25]], "relaxed_in": "r²SCAN", "starting_structure": "a guess, made by putting other elements into another crystal's structure, and relaxing or resizing it with learned potentials"}, "ground_state": {"method": "r²SCAN", "program": "our DFT code", "energy_above_hull_meV_per_atom": 0, "magnetic_order": "none"}, "run_times": {"this_property": ["Our DFT code, r²SCAN single point with Bader charges (14 atoms, 120 k-points): 31 s on 4 vCPUs (Intel Xeon)."]}}